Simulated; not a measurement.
{"material": "Pmn2₁ Cu₂ZnSiS₄(010) on P6₃mc ZnS(10-10) [4H polytype]", "family": "junctions of semiconductors and insulators", "design": {"substrate": "ZnS P6_3mc", "film": "Cu2ZnSiS4", "fit": 1}, "method": "One abrupt interface between two stoichiometric slabs in vacuum, at 0 K, with the film strained to the substrate. Indices are on the axes of each space group's standard setting. Each crystal was relaxed beforehand in r²SCAN+rVV10 in VASP. The learned potential PET-MAD ranked its faces and endings, and with D3 chose the arrangement, and but for magnetic metals and some other magnets set the film's thinning and inner displacements and each slab's far face, which DFT holds as they are. r²SCAN+rVV10 in our DFT code (PAW, 480 eV, dipole correction) relaxed up to 6 Å on each side of the interface, and the same atoms of each slab alone, for up to three pairs of endings. The values are those of the pair with the highest work of separation less the cost of its two cuts, which is the potential's less what the bare slabs gain in DFT. Band edges are those of the unstrained bulk crystals in HSE06, plus any spin–orbit shift from r²SCAN in VASP, lined up by the atoms' potentials in each slab's middle, and followed to the interface along any field there.", "check_against_measurements": {"summary": "The valence offsets were compared with published measurements on 103 pairs, whatever face was measured, and the conduction offsets on 40, many of them derived from measured gaps. They were 0.91 and 0.93 eV off (root mean square). Half of the valence offsets were within 0.38 eV, but 19 missed by over 1 eV, and the worst by 3.9 eV. Sorted afterwards, those with a face that is said to be made neutral by a partly filled plane, or with a warning of a field, did no better than predicting no change, and those with a gap of over 6 eV were about 1.2 eV off. The work and the dipole are unchecked. About a fifth of the library was added after this comparison: most of its magnets, ordered alloys and semimetals, every crystal of over 24 atoms, and those with Pr, Nd or a noble gas.", "properties": {"valence offset": {"bar": "missed, with a mean error in a change of 0.92 eV, against a bar of 0.35 and 1.76 for predicting no change", "least_change_taken_as_resolved": "0.95 eV"}, "conduction offset": {"bar": "missed, with a mean error in a change of 0.70 eV, against a bar of 0.35 and 1.42 for predicting no change", "least_change_taken_as_resolved": "0.95 eV"}}}, "warnings": ["Nothing tests how far the two crystals would react in time, or whether this interface could be grown. Other faces, endings or oxygen contents can give very different values."], "substrate": {"formula": "ZnS", "space_group": "P6_3mc", "lattice_lengths_A": [3.796, 3.796, 12.425], "face": "(10-10)", "cells_in_the_ending": 1, "outer_planes_before_relaxing": "ZnS, Zn₂S₂ at 1.1 Å, ZnS at 2.2 Å", "on_the_relaxed_bare_face": "each element's outermost atom lies at a depth of 0.0 Å for S and 0.7 Å for Zn", "hse06_gap_eV": 3.44, "r2scan_rvv10_gap_without_spin_orbit_coupling_eV": 2.73, "spin_orbit_coupling_included": true, "bare_ionisation_energy_eV": 6.83, "bare_electron_affinity_eV": 3.39}, "film": {"formula": "Cu2ZnSiS4", "space_group": "Pmn2_1", "lattice_lengths_A": [7.283, 6.384, 6.099], "face": "(010)", "cells_in_the_ending": 1, "outer_planes_before_relaxing": "Cu₂S₂, ZnSiS₂ at 1.1 Å", "on_the_relaxed_bare_face": "each element's outermost atom lies at a depth of 0.0 Å for S, 0.6 Å for Cu, 1.0 Å for Si and 1.1 Å for Zn", "note": "The lattice lengths are the unstrained crystal's, and the bare levels the strained film's.", "hse06_gap_eV": 2.7, "r2scan_rvv10_gap_without_spin_orbit_coupling_eV": 1.81, "spin_orbit_coupling_included": true, "bare_ionisation_energy_eV": 5.82, "bare_electron_affinity_eV": 3.12}, "fit": "2 cells of Cu₂ZnSiS₄(010) on 2 of ZnS(10-10), with [100] along [1-210], in 94.3 Å² and 192 atoms; the film is strained by +4.2% and +1.9% in the plane and −2.6% along its normal", "values": {"valence_offset_eV": 0.67, "conduction_offset_eV": -0.07, "work_of_separation_J_per_m2": 0.57, "shortest_distance_across_A": 2.29, "interface_dipole_eV": -0.35, "alignment": "between types I and II, as the two conduction edges are nearly level"}, "standard_errors": {}, "definitions": {"valence_offset_eV": "The film's valence edge less the substrate's.", "conduction_offset_eV": "The film's conduction edge less the substrate's.", "work_of_separation_J_per_m2": "The energy to part the interface into two relaxed slabs, with the film still strained.", "shortest_distance_across_A": "The shortest distance between an atom of the substrate and one of the film.", "interface_dipole_eV": "How far joining raises the film's levels against the substrate's, from where a common vacuum level puts them."}, "search": ["the learned potential PET-MAD, with D3's dispersion, relaxed 32 placings, and has a work of separation of 0.61 J/m² for this one", "ZnS ends, before relaxing and in one cell of its face, in ZnS, Zn₂S₂ at 1.1 Å, ZnS at 2.2 Å", "Cu₂ZnSiS₄ ends, before relaxing and in one cell of its face, in Cu₂S₂, ZnSiS₂ at 1.1 Å", "this ZnS is the 4H polytype, with four planes of anions to a repeat"], "other_endings": [], "bonding": "shortest distance across 2.29 Å (Cu–S, the film's atom first); contacts within 1.17 times their covalent radii and 0.7 Å of both atoms' shortest: Cu–S 2.1 per nm² at 2.29 Å, S–Zn 2.1 per nm² at 2.43 Å", "structure": {"cell_A": [[7.592, 0.0, 0.0], [0.0, 12.425, 0.0], [0.0, 0.0, 51.2]], "symbols": "Zn S Zn Zn S S Zn S Zn S Zn Zn S S Zn S Zn S Zn Zn S S Zn S Zn S Zn Zn S S Zn S Zn S Zn Zn S S Zn S Zn S Zn Zn S S Zn S Zn S Zn Zn S S Zn S Zn S Zn Zn S S Zn S Zn S Zn Zn S S Zn S Zn S Zn Zn S S Zn S Zn S Zn Zn S S Zn S Zn S Zn Zn S S Zn S S S Cu Cu S Si Zn S S Zn Si S Cu Cu S S S S Cu Cu S Si Zn S S Zn Si S Cu Cu S S S S Cu Cu S Si Zn S S Zn Si S Cu Cu S S S S Cu Cu S Si Zn S S Zn Si S Cu Cu S S S S Cu Cu S Si Zn S S Zn Si S Cu Cu S S S S Cu Cu S Si Zn S S Zn Si S Cu Cu S S", "substrate_atoms": 96, "positions_from_the_learned_potential_A": [[7.59, 2.66, 7.57], [7.59, 0.62, 6.89], [1.89, 12.23, 7.95], [1.89, 6.01, 8.69], [1.9, 9.95, 8.02], [1.9, 3.84, 8.11], [3.79, 9.54, 9.16], [3.79, 7.03, 9.27], [1.9, 2.98, 10.4], [1.9, 0.69, 10.26], [7.59, 12.41, 11.42], [0.0, 6.2, 11.48], [7.59, 10.08, 11.44], [7.59, 3.87, 11.41], [1.9, 9.32, 12.52], [1.9, 6.99, 12.52], [0.0, 3.11, 13.62], [0.0, 0.78, 13.62], [1.9, 12.42, 14.71], [1.9, 6.21, 14.71], [1.9, 10.1, 14.71], [1.9, 3.89, 14.71], [3.8, 9.32, 15.81], [3.8, 6.99, 15.81], [1.9, 3.11, 16.9], [1.9, 0.78, 16.9], [0.0, 12.42, 18.0], [0.0, 6.21, 18.0], [0.0, 10.1, 18.0], [0.0, 3.89, 18.0], [1.9, 9.32, 19.1], [1.9, 6.99, 19.1], [0.0, 3.11, 20.19], [0.0, 0.78, 20.19], [1.9, 12.41, 21.25], [1.9, 6.18, 21.28], [1.89, 10.09, 21.31], [1.89, 3.86, 21.27], [3.8, 9.22, 22.34], [3.8, 6.93, 22.38], [1.89, 3.3, 23.55], [1.89, 0.82, 23.47], [0.0, 12.21, 24.09], [0.0, 6.05, 24.58], [0.0, 10.04, 24.64], [0.0, 3.78, 24.69], [1.93, 9.12, 25.58], [1.89, 6.88, 25.64], [3.8, 2.66, 7.57], [3.79, 0.62, 6.89], [5.69, 12.23, 7.95], [5.69, 6.01, 8.69], [5.69, 9.95, 8.02], [5.69, 3.84, 8.11], [7.59, 9.54, 9.16], [7.59, 7.03, 9.27], [5.69, 2.98, 10.4], [5.69, 0.69, 10.26], [3.79, 12.41, 11.42], [3.8, 6.2, 11.48], [3.8, 10.08, 11.44], [3.8, 3.87, 11.41], [5.69, 9.32, 12.52], [5.69, 6.99, 12.52], [3.8, 3.11, 13.62], [3.8, 0.78, 13.62], [5.69, 12.42, 14.71], [5.69, 6.21, 14.71], [5.69, 10.1, 14.71], [5.69, 3.89, 14.71], [7.59, 9.32, 15.81], [7.59, 6.99, 15.81], [5.69, 3.11, 16.9], [5.69, 0.78, 16.9], [3.8, 12.42, 18.0], [3.8, 6.21, 18.0], [3.8, 10.1, 18.0], [3.8, 3.89, 18.0], [5.69, 9.32, 19.1], [5.69, 6.99, 19.1], [3.8, 3.11, 20.19], [3.8, 0.78, 20.19], [5.69, 12.41, 21.25], [5.69, 6.18, 21.28], [5.7, 10.09, 21.31], [5.7, 3.86, 21.27], [7.59, 9.23, 22.38], [0.0, 6.93, 22.38], [5.7, 3.3, 23.55], [5.7, 0.82, 23.47], [3.8, 12.23, 24.08], [3.8, 6.04, 24.6], [3.8, 10.05, 24.56], [3.8, 3.77, 24.65], [5.67, 9.12, 25.58], [5.7, 6.88, 25.64], [1.77, 0.65, 44.31], [5.82, 0.65, 44.31], [1.84, 2.78, 43.7], [5.73, 2.78, 43.7], [7.59, 4.0, 43.44], [0.0, 12.4, 43.3], [3.8, 12.4, 43.22], [3.79, 3.78, 43.19], [0.0, 0.65, 41.25], [7.59, 3.01, 41.29], [3.8, 3.03, 41.17], [3.8, 0.88, 41.05], [1.9, 6.09, 40.22], [5.7, 6.09, 40.21], [2.01, 3.8, 40.19], [5.58, 3.8, 40.19], [1.78, 0.7, 38.05], [5.82, 0.7, 38.05], [1.89, 2.99, 38.03], [5.67, 2.99, 38.02], [7.59, 4.0, 37.18], [0.0, 12.37, 37.06], [3.79, 12.36, 36.97], [3.78, 3.78, 36.97], [7.58, 0.67, 35.05], [7.59, 3.04, 35.06], [3.8, 3.05, 34.96], [3.79, 0.89, 34.84], [1.88, 6.1, 34.0], [5.69, 6.1, 33.99], [2.02, 3.8, 33.97], [5.58, 3.8, 33.97], [1.78, 0.69, 31.82], [5.81, 0.69, 31.82], [1.9, 2.99, 31.81], [5.7, 2.99, 31.81], [0.0, 3.98, 30.96], [0.0, 12.37, 30.83], [3.8, 12.38, 30.7], [3.8, 3.74, 30.77], [7.59, 0.7, 28.81], [0.0, 3.17, 28.76], [3.8, 3.14, 28.7], [3.79, 0.91, 28.54], [1.92, 6.04, 27.78], [5.66, 6.04, 27.79], [2.02, 3.77, 27.7], [5.57, 3.77, 27.71], [1.77, 6.86, 44.31], [5.82, 6.87, 44.31], [1.84, 8.99, 43.7], [5.73, 8.99, 43.7], [7.59, 10.22, 43.44], [0.0, 6.18, 43.3], [3.8, 6.18, 43.22], [3.79, 9.99, 43.19], [0.0, 6.86, 41.25], [7.59, 9.22, 41.29], [3.8, 9.24, 41.17], [3.8, 7.09, 41.05], [1.9, 12.3, 40.22], [5.7, 12.3, 40.21], [2.01, 10.01, 40.19], [5.58, 10.01, 40.19], [1.78, 6.91, 38.05], [5.82, 6.91, 38.05], [1.89, 9.21, 38.03], [5.67, 9.2, 38.02], [7.59, 10.21, 37.18], [0.0, 6.16, 37.06], [3.79, 6.15, 36.97], [3.78, 9.99, 36.97], [7.58, 6.88, 35.05], [7.59, 9.25, 35.06], [3.8, 9.26, 34.96], [3.79, 7.1, 34.84], [1.88, 12.31, 34.0], [5.69, 12.31, 33.99], [2.02, 10.01, 33.97], [5.58, 10.01, 33.97], [1.77, 6.9, 31.84], [5.82, 6.9, 31.84], [1.91, 9.19, 31.82], [5.69, 9.18, 31.81], [0.0, 10.2, 30.98], [0.0, 6.12, 30.85], [3.8, 6.09, 30.81], [3.8, 9.99, 30.79], [7.59, 6.81, 28.82], [0.01, 9.12, 28.94], [3.8, 9.18, 28.82], [3.79, 7.07, 28.7], [1.94, 12.16, 28.27], [5.65, 12.16, 28.28], [2.01, 9.98, 27.83], [5.59, 9.98, 27.83]], "relaxed_positions_A": [[7.59, 2.66, 7.57], [7.59, 0.62, 6.89], [1.89, 12.23, 7.95], [1.89, 6.01, 8.69], [1.9, 9.95, 8.02], [1.9, 3.84, 8.11], [3.79, 9.54, 9.16], [3.79, 7.03, 9.27], [1.9, 2.98, 10.4], [1.9, 0.69, 10.26], [7.59, 12.41, 11.42], [0.0, 6.2, 11.48], [7.59, 10.08, 11.44], [7.59, 3.87, 11.41], [1.9, 9.32, 12.52], [1.9, 6.99, 12.52], [0.0, 3.11, 13.62], [0.0, 0.78, 13.62], [1.9, 12.42, 14.71], [1.9, 6.21, 14.71], [1.9, 10.1, 14.71], [1.9, 3.89, 14.71], [3.8, 9.32, 15.81], [3.8, 6.99, 15.81], [1.9, 3.11, 16.9], [1.9, 0.78, 16.9], [0.0, 12.42, 18.0], [0.0, 6.21, 18.0], [0.0, 10.1, 18.0], [0.0, 3.89, 18.0], [1.9, 9.32, 19.1], [1.9, 6.99, 19.1], [0.0, 3.11, 20.19], [0.0, 0.78, 20.19], [1.9, 12.42, 21.25], [1.9, 6.18, 21.28], [1.89, 10.09, 21.31], [1.89, 3.86, 21.27], [3.8, 9.21, 22.32], [3.8, 6.93, 22.39], [1.89, 3.3, 23.54], [1.89, 0.82, 23.48], [0.0, 12.21, 24.09], [0.0, 6.04, 24.59], [0.0, 10.03, 24.63], [0.0, 3.76, 24.69], [1.93, 9.11, 25.57], [1.89, 6.88, 25.64], [3.8, 2.66, 7.57], [3.79, 0.62, 6.89], [5.69, 12.23, 7.95], [5.69, 6.01, 8.69], [5.69, 9.95, 8.02], [5.69, 3.84, 8.11], [7.59, 9.54, 9.16], [7.59, 7.03, 9.27], [5.69, 2.98, 10.4], [5.69, 0.69, 10.26], [3.79, 12.41, 11.42], [3.8, 6.2, 11.48], [3.8, 10.08, 11.44], [3.8, 3.87, 11.41], [5.69, 9.32, 12.52], [5.69, 6.99, 12.52], [3.8, 3.11, 13.62], [3.8, 0.78, 13.62], [5.69, 12.42, 14.71], [5.69, 6.21, 14.71], [5.69, 10.1, 14.71], [5.69, 3.89, 14.71], [7.59, 9.32, 15.81], [7.59, 6.99, 15.81], [5.69, 3.11, 16.9], [5.69, 0.78, 16.9], [3.8, 12.42, 18.0], [3.8, 6.21, 18.0], [3.8, 10.1, 18.0], [3.8, 3.89, 18.0], [5.69, 9.32, 19.1], [5.69, 6.99, 19.1], [3.8, 3.11, 20.19], [3.8, 0.78, 20.19], [5.69, 12.42, 21.25], [5.69, 6.18, 21.28], [5.7, 10.09, 21.31], [5.7, 3.86, 21.27], [7.59, 9.22, 22.37], [0.0, 6.93, 22.38], [5.7, 3.3, 23.54], [5.7, 0.82, 23.48], [3.8, 12.23, 24.09], [3.8, 6.03, 24.61], [3.8, 10.04, 24.55], [3.8, 3.77, 24.64], [5.67, 9.11, 25.57], [5.7, 6.87, 25.65], [1.77, 0.65, 44.33], [5.82, 0.65, 44.33], [1.85, 2.77, 43.72], [5.73, 2.77, 43.73], [7.59, 4.0, 43.46], [0.0, 12.39, 43.33], [3.8, 12.39, 43.24], [3.79, 3.77, 43.21], [0.0, 0.64, 41.27], [7.59, 3.01, 41.31], [3.8, 3.03, 41.19], [3.8, 0.87, 41.07], [1.9, 6.08, 40.24], [5.7, 6.08, 40.23], [2.01, 3.79, 40.21], [5.58, 3.79, 40.21], [1.78, 0.69, 38.08], [5.82, 0.69, 38.07], [1.9, 2.99, 38.05], [5.67, 2.99, 38.04], [7.59, 3.99, 37.2], [0.01, 12.36, 37.09], [3.79, 12.35, 36.99], [3.79, 3.77, 36.99], [7.58, 0.66, 35.07], [7.59, 3.03, 35.08], [3.8, 3.04, 34.98], [3.8, 0.88, 34.87], [1.88, 6.09, 34.02], [5.69, 6.09, 34.01], [2.02, 3.79, 33.99], [5.58, 3.79, 33.99], [1.78, 0.69, 31.84], [5.81, 0.69, 31.84], [1.89, 2.99, 31.83], [5.7, 2.98, 31.82], [0.0, 3.98, 30.98], [0.0, 12.37, 30.85], [3.8, 12.37, 30.72], [3.8, 3.74, 30.79], [7.59, 0.7, 28.82], [0.0, 3.17, 28.77], [3.8, 3.14, 28.72], [3.8, 0.91, 28.57], [1.93, 6.05, 27.78], [5.66, 6.05, 27.78], [2.02, 3.77, 27.72], [5.57, 3.77, 27.72], [1.77, 6.86, 44.33], [5.82, 6.86, 44.33], [1.85, 8.98, 43.72], [5.73, 8.98, 43.73], [7.59, 10.21, 43.46], [0.0, 6.18, 43.33], [3.8, 6.18, 43.24], [3.79, 9.98, 43.21], [0.0, 6.85, 41.27], [7.59, 9.22, 41.31], [3.8, 9.24, 41.19], [3.8, 7.08, 41.07], [1.9, 12.3, 40.24], [5.7, 12.3, 40.23], [2.01, 10.0, 40.21], [5.58, 10.0, 40.21], [1.78, 6.9, 38.08], [5.82, 6.9, 38.07], [1.9, 9.2, 38.05], [5.67, 9.2, 38.04], [7.59, 10.2, 37.2], [0.01, 6.15, 37.09], [3.79, 6.14, 36.99], [3.79, 9.98, 36.99], [7.58, 6.87, 35.07], [7.59, 9.24, 35.08], [3.8, 9.25, 34.98], [3.8, 7.09, 34.87], [1.88, 12.31, 34.02], [5.69, 12.3, 34.01], [2.02, 10.01, 33.99], [5.58, 10.0, 33.99], [1.77, 6.9, 31.86], [5.82, 6.9, 31.86], [1.9, 9.18, 31.83], [5.7, 9.18, 31.83], [0.0, 10.2, 30.99], [0.0, 6.14, 30.86], [3.8, 6.09, 30.81], [3.8, 9.99, 30.8], [7.59, 6.82, 28.83], [0.0, 9.13, 28.93], [3.8, 9.19, 28.82], [3.8, 7.07, 28.71], [1.94, 12.17, 28.27], [5.65, 12.17, 28.27], [2.01, 9.99, 27.83], [5.59, 9.99, 27.83]], "largest_force_eV_per_A": 0.018}, "run_times": ["structure search with the learned potential PET-MAD and D3 (192 atoms): 332 s on 16 vCPUs (AMD EPYC).", "r²SCAN+rVV10 potentials and edges of a bulk crystal in our DFT code, 2 runs (8 to 16 atoms): 7 to 27 s each on 16 vCPUs (AMD EPYC).", "HSE06 band edges of a bulk crystal in our DFT code, 2 runs (8 to 16 atoms): 15 to 20 s each on 16 vCPUs (AMD EPYC, Intel Xeon).", "r²SCAN+rVV10 relaxation of a slab in our DFT code, 3 runs (96 to 192 atoms): 59 to 247 s each on 16 vCPUs (AMD EPYC, Intel Xeon).", "r²SCAN+rVV10 single point of a slab in our DFT code, 3 runs (96 to 192 atoms): 54 to 198 s each on 16 vCPUs (AMD EPYC, Intel Xeon)."]}